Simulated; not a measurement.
{"formula": "Sc4Pd2Ga5", "space_group": "P2/m", "property": "Bader charges", "method": {"name": "r²SCAN, with Bader's analysis of the density", "program": "our DFT code", "known_error": "In our tests on over 100 crystals, our DFT code's and VASP's mean charges of an element differed by 0.01 e in the median, and by about 0.3 e at most, in perchlorates, where our DFT code's match a calculation with all the electrons."}, "notes": ["A Bader charge is not an oxidation state: in a salt it's usually smaller, and in an alloy it also counts how the atoms share the space.", "Our own script averages the atoms' charges, and gives any maximum of the density on a bond between two like atoms of a non-metal or metalloid to those atoms.", "Electrons between the atoms, as in an electride, count as an atom's unless the density has a maximum there."], "structure": {"cell": {"a": 6.906, "b": 3.212, "c": 9.015, "beta": 94.51}, "sites": [["Sc", "2m", 0.243, 0, 0.5574], ["Sc", "2m", 0.3289, 0, 0.1198], ["Pd", "2n", 0.4301, 0.5, 0.3553], ["Ga", "1b", 0, 0.5, 0], ["Ga", "2n", 0.0521, 0.5, 0.3015], ["Ga", "2n", 0.3094, 0.5, 0.8414]], "relaxed_in": "r²SCAN", "starting_structure": "a guess, made by putting other elements into a known structure and scaling its cell"}, "values": {"mean_charges_e": {"Sc": 1.52, "Pd": -1.31, "Ga": -0.69}, "mean_basin_volumes_Å3": {"Sc": 11.5, "Pd": 21.7, "Ga": 22.0}}, "ground_state": {"method": "r²SCAN", "program": "our DFT code", "energy_above_hull_meV_per_atom": 121, "magnetic_order": "none"}, "run_times": {"this_property": ["Our DFT code, r²SCAN single point with Bader charges (11 atoms, 448 k-points): 16 s on 16 vCPUs (AMD EPYC)."]}}